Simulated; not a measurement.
{"series": "N replaced by 3 X (2.0 per nm², or 1/3 for each (1×1) cell of the unreconstructed face), on bare GaN(10-10)", "what_changes": "the halogen X", "about": "These values are gathered from the members' own records, and the series may have further members that aren't given here. A pair of members is compared in the methods that have both. The methods disagree on it if two put it in opposite orders, each by more than any stated margin, and it's otherwise too close to tell if one is within that margin. Signs are counted likewise. A percentage is null where the mean size is within the margin. Agreement between methods doesn't show that they're right.", "quantities": [{"quantity": "the mean energy of N(surface) + 3 HX(g) → 3 X(surface) + NH₃(g), in eV", "methods_and_checks": ["r²SCAN+rVV10, on the lowest structures that a search on learned potentials and DFT's relaxations found. A mean or a change counts from the starting surface. RPBE, rev-vdW-DF2 and HSE06 are single points on the r²SCAN+rVV10 structures and lattice, and of those only rev-vdW-DF2 has dispersion. The cell keeps the untreated lattice, so a modified layer can be strained. Energies have no zero-point, thermal or spin–orbit terms, and none is a barrier. These values haven't been checked against measurements."], "members": [{"member": "F", "note": "The added atoms lie on the surface, and break none of its back bonds. New bonds among the surface's own atoms: 2 Ga–N.", "r²SCAN+rVV10": -3.98, "RPBE": -3.3, "rev-vdW-DF2": -3.5, "HSE06": -3.6}, {"member": "Cl", "note": "Back bonds broken in the cell, besides those of the atoms that were exchanged: 0. Added atoms that lie beneath a neighbour: 0. Atoms other than H, N, O, S and halogens that lie over 1.2 Å from the starting places that they best match: 2 Ga (up to 1.3 Å). New bonds among the surface's own atoms: 2 Ga–N.", "r²SCAN+rVV10": -4.38, "RPBE": -3.16, "rev-vdW-DF2": -3.91, "HSE06": -3.88}, {"member": "Br", "note": "Back bonds broken in the cell, besides those of the atoms that were exchanged: 0. Added atoms that lie beneath a neighbour: 0. Atoms other than H, N, O, S and halogens that lie over 1.2 Å from the starting places that they best match: 2 Ga (up to 1.3 Å). New bonds among the surface's own atoms: 2 Ga–N.", "r²SCAN+rVV10": -4.56, "RPBE": -3.17, "rev-vdW-DF2": -4.12, "HSE06": -3.95}], "agreement": {"margin": 0.03, "all methods": {"on_each_member's_sign": {"agree": 3, "disagree": 0}, "on_each_pair's_order": {"agree": 0, "disagree": 2, "too_close_to_tell": 1}}, "RPBE against r²SCAN+rVV10": {"on_each_member's_sign": {"agree": 3, "disagree": 0}, "on_each_pair's_order": {"agree": 0, "disagree": 2, "too_close_to_tell": 1}, "mean_difference": 1.1, "mean_absolute_difference_as_percent_of_the_mean_size": 25.5, "mean_absolute_difference_in_changes_between_members_as_percent_of_their_mean_size": 122.4}, "rev-vdW-DF2 against r²SCAN+rVV10": {"on_each_member's_sign": {"agree": 3, "disagree": 0}, "on_each_pair's_order": {"agree": 3, "disagree": 0}, "mean_difference": 0.463, "mean_absolute_difference_as_percent_of_the_mean_size": 10.8, "mean_absolute_difference_in_changes_between_members_as_percent_of_their_mean_size": 6.9}, "HSE06 against r²SCAN+rVV10": {"on_each_member's_sign": {"agree": 3, "disagree": 0}, "on_each_pair's_order": {"agree": 3, "disagree": 0}, "mean_difference": 0.497, "mean_absolute_difference_as_percent_of_the_mean_size": 11.5, "mean_absolute_difference_in_changes_between_members_as_percent_of_their_mean_size": 39.7}}}, {"quantity": "the rise of the vacuum level over the slab's inside, in eV", "methods_and_checks": [{"for": ["F"], "about": "r²SCAN+rVV10, on the lowest structures that a search on learned potentials and DFT's relaxations found. A mean or a change counts from the starting surface. RPBE, rev-vdW-DF2 and HSE06 are single points on the r²SCAN+rVV10 structures and lattice, and of those only rev-vdW-DF2 has dispersion. The cell keeps the untreated lattice, so a modified layer can be strained. Energies have no zero-point, thermal or spin–orbit terms, and none is a barrier. These values haven't been checked against measurements."}, {"for": ["Cl", "Br"], "about": "r²SCAN+rVV10, on the lowest structures that a search on learned potentials and DFT's relaxations found. A mean or a change counts from the starting surface. RPBE, rev-vdW-DF2 and HSE06 are single points on the r²SCAN+rVV10 structures and lattice, and of those only rev-vdW-DF2 has dispersion. The cell keeps the untreated lattice, so a modified layer can be strained. Energies have no zero-point, thermal or spin–orbit terms, and none is a barrier. These values haven't been checked against measurements. A rebuilt layer's shift of levels depends on the structure that its search ended in, which all the methods share. In 76 such layers a second search moved it by a mean 22% (0.24 eV) in r²SCAN+rVV10, and by up to 2 eV, with a change of sign. It moved 78 plain overlayers' shifts by a mean 4%, and seven of those by 0.05 to 0.5 eV."}], "members": [{"member": "F", "r²SCAN+rVV10": 2.42, "RPBE": 2.39, "rev-vdW-DF2": 2.32, "HSE06": 2.6}, {"member": "Cl", "r²SCAN+rVV10": 1.96, "RPBE": 1.97, "rev-vdW-DF2": 1.81, "HSE06": 2.13}, {"member": "Br", "r²SCAN+rVV10": 1.21, "RPBE": 1.22, "rev-vdW-DF2": 1.07, "HSE06": 1.37}], "agreement": {"margin": 0.03, "all methods": {"on_each_member's_sign": {"agree": 3, "disagree": 0}, "on_each_pair's_order": {"agree": 3, "disagree": 0}}, "RPBE against r²SCAN+rVV10": {"on_each_member's_sign": {"agree": 3, "disagree": 0}, "on_each_pair's_order": {"agree": 3, "disagree": 0}, "mean_difference": -0.00333, "mean_absolute_difference_as_percent_of_the_mean_size": 0.9, "mean_absolute_difference_in_changes_between_members_as_percent_of_their_mean_size": 3.3}, "rev-vdW-DF2 against r²SCAN+rVV10": {"on_each_member's_sign": {"agree": 3, "disagree": 0}, "on_each_pair's_order": {"agree": 3, "disagree": 0}, "mean_difference": -0.13, "mean_absolute_difference_as_percent_of_the_mean_size": 7.0, "mean_absolute_difference_in_changes_between_members_as_percent_of_their_mean_size": 4.1}, "HSE06 against r²SCAN+rVV10": {"on_each_member's_sign": {"agree": 3, "disagree": 0}, "on_each_pair's_order": {"agree": 3, "disagree": 0}, "mean_difference": 0.17, "mean_absolute_difference_as_percent_of_the_mean_size": 9.1, "mean_absolute_difference_in_changes_between_members_as_percent_of_their_mean_size": 1.7}}}, {"quantity": "the energy to take off GaX₃(g), in eV", "methods_and_checks": ["r²SCAN+rVV10. Each value is one local removal from the lowest structure that a search found, with ligands from within 5 Å. What stays behind was only relaxed, so a value is an upper bound, and can jump by several eV between members with the atom that was within reach and how well its hole heals. All the methods share those structures, so their agreement doesn't make such a jump a trend in etching. None has been checked against a measurement. RPBE, rev-vdW-DF2 and HSE06 are single points on the r²SCAN+rVV10 structures and lattice, and of those only rev-vdW-DF2 has dispersion. The cell keeps the untreated lattice, so a modified layer can be strained. Energies have no zero-point, thermal or spin–orbit terms, and none is a barrier."], "members": [{"member": "F", "note": "Bonds cut: 3 Ga–N and 2 Ga–F. It had 1 of its 3 ligands, and took 2 from other atoms.", "r²SCAN+rVV10": 4.37, "RPBE": 3.08, "rev-vdW-DF2": 3.84, "HSE06": 3.8}, {"member": "Cl", "note": "Bonds cut: 3 Ga–N and 2 Ga–Cl. It had 1 of its 3 ligands, and took 2 from other atoms.", "r²SCAN+rVV10": 5.0, "RPBE": 3.08, "rev-vdW-DF2": 4.42, "HSE06": 4.21}, {"member": "Br", "note": "Bonds cut: 2 Ga–N and 3 Ga–Br. It had 2 of its 3 ligands, and took 1 from other atoms.", "r²SCAN+rVV10": 4.81, "RPBE": 1.71, "rev-vdW-DF2": 4.09, "HSE06": 3.41}], "agreement": {"margin": 0.03, "all methods": {"on_each_member's_sign": {"agree": 3, "disagree": 0}, "on_each_pair's_order": {"agree": 1, "disagree": 1, "too_close_to_tell": 1}}, "RPBE against r²SCAN+rVV10": {"on_each_member's_sign": {"agree": 3, "disagree": 0}, "on_each_pair's_order": {"agree": 1, "disagree": 1, "too_close_to_tell": 1}, "mean_difference": -2.1, "mean_absolute_difference_as_percent_of_the_mean_size": 44.5, "mean_absolute_difference_in_changes_between_members_as_percent_of_their_mean_size": 287.3}, "rev-vdW-DF2 against r²SCAN+rVV10": {"on_each_member's_sign": {"agree": 3, "disagree": 0}, "on_each_pair's_order": {"agree": 3, "disagree": 0}, "mean_difference": -0.61, "mean_absolute_difference_as_percent_of_the_mean_size": 12.9, "mean_absolute_difference_in_changes_between_members_as_percent_of_their_mean_size": 30.2}, "HSE06 against r²SCAN+rVV10": {"on_each_member's_sign": {"agree": 3, "disagree": 0}, "on_each_pair's_order": {"agree": 2, "disagree": 1}, "mean_difference": -0.92, "mean_absolute_difference_as_percent_of_the_mean_size": 19.5, "mean_absolute_difference_in_changes_between_members_as_percent_of_their_mean_size": 131.7}}}]}